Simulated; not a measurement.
{"material": "Pbca HfO₂(001) on R-3m B(01-12)", "family": "junctions of semiconductors and insulators", "design": {"substrate": "B", "film": "HfO2 Pbca", "fit": 1}, "method": "One abrupt interface between two stoichiometric slabs in vacuum, at 0 K, with the film strained to the substrate. Indices are on the axes of each space group's standard setting. Each crystal was relaxed beforehand in r²SCAN+rVV10 in VASP. The learned potential PET-MAD ranked its faces and endings, and with D3 chose the arrangement, and but for magnetic metals and some other magnets set the film's thinning and inner displacements and each slab's far face, which DFT holds as they are. r²SCAN+rVV10 in our DFT code (PAW, 480 eV, dipole correction) relaxed up to 6 Å on each side of the interface, and the same atoms of each slab alone, for up to three pairs of endings. The values are those of the pair with the highest work of separation less the cost of its two cuts, which is the potential's less what the bare slabs gain in DFT. Band edges are those of the unstrained bulk crystals in HSE06, plus any spin–orbit shift from r²SCAN in VASP, lined up by the atoms' potentials in each slab's middle, and followed to the interface along any field there.", "check_against_measurements": {"summary": "The valence offsets were compared with published measurements on 103 pairs, whatever face was measured, and the conduction offsets on 40, many of them derived from measured gaps. They were 0.91 and 0.93 eV off (root mean square). Half of the valence offsets were within 0.38 eV, but 19 missed by over 1 eV, and the worst by 3.9 eV. Sorted afterwards, those with a face that is said to be made neutral by a partly filled plane, or with a warning of a field, did no better than predicting no change, and those with a gap of over 6 eV were about 1.2 eV off. The work and the dipole are unchecked. About a fifth of the library was added after this comparison: most of its magnets, ordered alloys and semimetals, every crystal of over 24 atoms, and those with Pr, Nd or a noble gas.", "properties": {"valence offset": {"bar": "missed, with a mean error in a change of 0.92 eV, against a bar of 0.35 and 1.76 for predicting no change", "least_change_taken_as_resolved": "0.95 eV"}, "conduction offset": {"bar": "missed, with a mean error in a change of 0.70 eV, against a bar of 0.35 and 1.42 for predicting no change", "least_change_taken_as_resolved": "0.95 eV"}}}, "known_limit": "Our DFT code often warns that a k-mesh, which is shifted off Γ, lacks the crystal's symmetry. For 107 bulk crystals with that warning, the HSE06 gaps were within 0.1 eV of VASP's. Its effect on the slabs is untested.", "warnings": ["Nothing tests how far the two crystals would react in time, or whether this interface could be grown. Other faces, endings or oxygen contents can give very different values."], "caution": "Some of these results are doubtful; see the notes after them.", "substrate": {"formula": "B", "space_group": "R-3m", "lattice_lengths_A": [4.896, 4.896, 12.508], "face": "(01-12)", "cells_in_the_ending": 1, "outer_planes_before_relaxing": "B, B₂ at 0.4 Å, B₂ at 1.0 Å, B₂ at 1.6 Å", "hse06_gap_eV": 2.05, "r2scan_rvv10_gap_without_spin_orbit_coupling_eV": 1.59, "spin_orbit_coupling_included": false, "bare_ionisation_energy_eV": 5.43, "bare_electron_affinity_eV": 3.37}, "film": {"formula": "HfO2", "space_group": "Pbca", "lattice_lengths_A": [5.037, 9.968, 5.214], "face": "(001)", "cells_in_the_ending": 1, "outer_planes_before_relaxing": "O₂, O₂ at 0.6 Å, Hf₂ at 1.1 Å, Hf₂ at 1.4 Å (the cut goes through a plane of O₄, and leaves it partly filled, with O₂)", "on_the_relaxed_bare_face": "each element's outermost atom lies at a depth of 0.0 Å for O and 1.0 Å for Hf", "note": "The lattice lengths are the unstrained crystal's, and the bare levels the strained film's.", "hse06_gap_eV": 6.01, "r2scan_rvv10_gap_without_spin_orbit_coupling_eV": 4.88, "spin_orbit_coupling_included": true, "bare_ionisation_energy_eV": 9.19, "bare_electron_affinity_eV": 3.18}, "fit": "1 cell of HfO₂(001) on 2 of B(01-12), with [100] along [01-1-1], in 49.3 Å² and 204 atoms; the film is strained by +0.0% and −1.8% in the plane and +0.8% along its normal", "values": {"valence_offset_eV": -3.67, "conduction_offset_eV": 0.28, "work_of_separation_J_per_m2": 2.63, "shortest_distance_across_A": 1.41, "interface_dipole_eV": 0.09, "alignment": "straddling (type I), with the lower conduction edge in B and the higher valence edge in B"}, "standard_errors": {}, "definitions": {"valence_offset_eV": "The film's valence edge less the substrate's.", "conduction_offset_eV": "The film's conduction edge less the substrate's.", "work_of_separation_J_per_m2": "The energy to part the interface into two relaxed slabs, with the film still strained.", "shortest_distance_across_A": "The shortest distance between an atom of the substrate and one of the film.", "interface_dipole_eV": "How far joining raises the film's levels against the substrate's, from where a common vacuum level puts them."}, "search": ["the learned potential PET-MAD, with D3's dispersion, relaxed 32 placings, and has a work of separation of 2.79 J/m² for this one", "B ends, before relaxing and in one cell of its face, in B, B₂ at 0.4 Å, B₂ at 1.0 Å, B₂ at 1.6 Å", "HfO₂ ends, before relaxing and in one cell of its face, in O₂, O₂ at 0.6 Å, Hf₂ at 1.1 Å, Hf₂ at 1.4 Å (the cut goes through a plane of O₄, and leaves it partly filled, with O₂)"], "other_endings": [], "bonding": "shortest distance across 1.41 Å (O–B, the film's atom first); contacts within 1.17 times their covalent radii and 0.7 Å of both atoms' shortest: O–B 6.1 per nm² at 1.41–1.48 Å, Hf–B 8.1 per nm² at 2.64–2.96 Å", "structure": {"cell_A": [[0.0, 5.037, 0.0], [-9.792, 0.0, 0.0], [0.0, 0.0, 50.4]], "symbols": "B B B B B B B B B B B B B B B B B B B B B B B B B B B B B B B B B B B B B B B B B B B B B B B B B B B B B B B B B B B B B B B B B B B B B B B B B B B B B B B B B B B B B B B B B B B B B B B B B B B B B B B B B B B B B B B B B B B B B B B B O O O O Hf Hf Hf Hf O O O O O O O O Hf Hf Hf Hf O O O O O O O O Hf Hf Hf Hf O O O O O O O O Hf Hf Hf Hf O O O O O O O O Hf Hf Hf Hf O O O O O O O O Hf Hf Hf Hf O O O O O O O O Hf Hf Hf Hf O O O O", "substrate_atoms": 120, "positions_from_the_learned_potential_A": [[-2.45, 2.43, 7.3], [-1.64, 3.79, 7.65], [-3.26, 3.79, 7.66], [-0.88, 2.33, 8.2], [-4.01, 2.33, 8.2], [-2.45, 1.38, 8.64], [-2.45, 4.8, 8.76], [-3.91, 3.83, 9.25], [-0.98, 3.83, 9.24], [-3.31, 2.27, 9.87], [-1.58, 2.27, 9.87], [-2.45, 3.78, 10.25], [-0.0, 4.81, 10.63], [-4.02, 1.28, 11.02], [-0.87, 1.28, 11.02], [-3.45, 4.74, 11.67], [-1.44, 4.74, 11.67], [-4.9, 3.77, 12.12], [-0.0, 2.11, 12.26], [-1.44, 1.14, 12.71], [-3.45, 1.14, 12.71], [-0.87, 4.61, 13.37], [-4.03, 4.61, 13.37], [-0.0, 1.1, 13.74], [-2.45, 2.11, 14.15], [-1.58, 3.64, 14.52], [-3.32, 3.64, 14.52], [-1.0, 2.08, 15.18], [-3.89, 2.08, 15.18], [-2.45, 1.11, 15.63], [-2.45, 4.49, 15.77], [-3.89, 3.52, 16.22], [-1.0, 3.52, 16.22], [-3.32, 1.95, 16.88], [-1.58, 1.95, 16.88], [-2.45, 3.48, 17.25], [-0.0, 4.49, 17.66], [-4.03, 0.98, 18.03], [-0.87, 0.98, 18.03], [-3.45, 4.46, 18.69], [-1.44, 4.46, 18.69], [-4.9, 3.49, 19.14], [-0.0, 1.83, 19.28], [-1.44, 0.86, 19.72], [-3.46, 0.87, 19.72], [-0.87, 4.32, 20.37], [-4.02, 4.33, 20.37], [-0.01, 0.79, 20.77], [-2.46, 1.83, 21.15], [-1.58, 3.34, 21.51], [-3.31, 3.36, 21.52], [-1.02, 1.78, 22.16], [-3.88, 1.8, 22.2], [-2.47, 0.85, 22.65], [-2.43, 4.24, 22.77], [-3.95, 3.31, 23.18], [-0.9, 3.28, 23.15], [-3.34, 1.84, 23.92], [-1.62, 1.77, 23.86], [-2.37, 3.36, 24.27], [-7.34, 2.43, 7.3], [-6.53, 3.79, 7.65], [-8.15, 3.79, 7.66], [-5.78, 2.33, 8.2], [-8.91, 2.33, 8.2], [-7.34, 1.38, 8.64], [-7.34, 4.8, 8.76], [-8.81, 3.83, 9.25], [-5.88, 3.83, 9.24], [-8.21, 2.27, 9.87], [-6.48, 2.27, 9.87], [-7.34, 3.78, 10.25], [-4.9, 4.81, 10.63], [-8.92, 1.28, 11.02], [-5.77, 1.28, 11.02], [-8.35, 4.74, 11.67], [-6.34, 4.74, 11.67], [-9.79, 3.77, 12.12], [-4.9, 2.11, 12.26], [-6.34, 1.14, 12.71], [-8.35, 1.14, 12.71], [-5.77, 4.61, 13.37], [-8.92, 4.61, 13.37], [-4.9, 1.1, 13.74], [-7.34, 2.11, 14.15], [-6.47, 3.64, 14.52], [-8.22, 3.64, 14.52], [-5.9, 2.08, 15.18], [-8.79, 2.08, 15.18], [-7.34, 1.11, 15.63], [-7.34, 4.49, 15.77], [-8.79, 3.52, 16.22], [-5.9, 3.52, 16.22], [-8.22, 1.95, 16.88], [-6.47, 1.95, 16.88], [-7.34, 3.48, 17.25], [-4.9, 4.49, 17.66], [-8.92, 0.98, 18.03], [-5.77, 0.98, 18.03], [-8.35, 4.46, 18.69], [-6.34, 4.46, 18.69], [-9.79, 3.49, 19.14], [-4.9, 1.83, 19.28], [-6.34, 0.85, 19.7], [-8.36, 0.86, 19.72], [-5.77, 4.31, 20.36], [-8.93, 4.31, 20.37], [-4.9, 0.79, 20.76], [-7.34, 1.79, 21.11], [-6.48, 3.28, 21.46], [-8.2, 3.3, 21.49], [-5.87, 1.73, 22.14], [-8.78, 1.74, 22.18], [-7.32, 0.8, 22.66], [-7.32, 4.19, 22.66], [-8.9, 3.24, 23.18], [-5.74, 3.23, 23.06], [-8.1, 1.82, 23.78], [-6.47, 1.75, 23.82], [-7.21, 3.29, 24.09], [-6.54, 3.97, 43.09], [-1.65, 1.25, 43.1], [-3.74, 3.51, 42.8], [-8.63, 1.71, 42.8], [-7.71, 0.11, 42.07], [-2.81, 0.07, 42.06], [-5.35, 2.88, 41.88], [-0.45, 2.34, 41.88], [-9.41, 4.3, 41.51], [-4.52, 0.92, 41.5], [-6.76, 3.94, 40.58], [-1.86, 1.28, 40.58], [-6.73, 1.43, 40.71], [-1.83, 3.78, 40.71], [-9.3, 1.82, 40.09], [-4.41, 3.4, 40.09], [-5.43, 0.16, 39.59], [-0.53, 0.02, 39.59], [-7.65, 2.65, 39.19], [-2.76, 2.57, 39.19], [-3.7, 0.73, 38.71], [-8.6, 4.49, 38.71], [-6.31, 1.39, 38.15], [-1.42, 3.82, 38.14], [-6.27, 3.92, 37.98], [-1.37, 1.3, 37.97], [-3.68, 3.19, 37.39], [-8.58, 2.03, 37.39], [-7.66, 0.12, 36.93], [-2.77, 0.05, 36.93], [-5.42, 2.57, 36.55], [-0.52, 2.64, 36.55], [-9.39, 4.53, 36.09], [-4.5, 0.67, 36.1], [-6.78, 3.85, 35.5], [-1.88, 1.35, 35.49], [-6.78, 1.33, 35.36], [-1.88, 3.87, 35.36], [-9.39, 2.02, 34.76], [-4.5, 3.18, 34.76], [-5.42, 0.05, 34.3], [-0.52, 0.12, 34.3], [-7.66, 2.64, 33.93], [-2.76, 2.57, 33.92], [-3.68, 0.68, 33.47], [-8.57, 4.55, 33.47], [-6.3, 1.36, 32.87], [-1.4, 3.86, 32.87], [-6.3, 3.88, 32.73], [-1.4, 1.34, 32.73], [-3.68, 3.19, 32.13], [-8.58, 2.03, 32.13], [-7.66, 0.12, 31.67], [-2.77, 0.05, 31.67], [-5.42, 2.57, 31.3], [-0.52, 2.64, 31.3], [-9.39, 4.53, 30.84], [-4.5, 0.67, 30.84], [-6.77, 3.84, 30.25], [-1.93, 1.37, 30.2], [-6.75, 1.32, 30.04], [-1.89, 3.88, 30.07], [-9.4, 2.0, 29.51], [-4.47, 3.21, 29.5], [-5.36, 0.04, 29.03], [-0.55, 0.14, 29.07], [-7.64, 2.63, 28.7], [-2.77, 2.58, 28.62], [-3.75, 0.77, 28.0], [-8.61, 4.5, 28.28], [-6.25, 1.35, 27.5], [-1.41, 3.85, 27.56], [-6.31, 3.86, 27.61], [-1.41, 1.34, 27.47], [-3.77, 3.4, 26.84], [-8.57, 1.97, 26.89], [-7.78, 0.07, 26.53], [-2.62, 0.05, 26.27], [-5.39, 2.53, 26.11], [-0.48, 2.68, 26.04], [-9.31, 4.35, 25.64], [-3.92, 1.2, 25.12], [-6.73, 3.87, 25.3], [-1.15, 1.05, 25.0]], "relaxed_positions_A": [[-2.45, 2.43, 7.3], [-1.64, 3.79, 7.65], [-3.26, 3.79, 7.66], [-0.88, 2.33, 8.2], [-4.01, 2.33, 8.2], [-2.45, 1.38, 8.64], [-2.45, 4.8, 8.76], [-3.91, 3.83, 9.25], [-0.98, 3.83, 9.24], [-3.31, 2.27, 9.87], [-1.58, 2.27, 9.87], [-2.45, 3.78, 10.25], [-0.0, 4.81, 10.63], [-4.02, 1.28, 11.02], [-0.87, 1.28, 11.02], [-3.45, 4.74, 11.67], [-1.44, 4.74, 11.67], [-4.9, 3.77, 12.12], [0.0, 2.11, 12.26], [-1.44, 1.14, 12.71], [-3.45, 1.14, 12.71], [-0.87, 4.61, 13.37], [-4.03, 4.61, 13.37], [0.0, 1.1, 13.74], [-2.45, 2.11, 14.15], [-1.58, 3.64, 14.52], [-3.32, 3.64, 14.52], [-1.0, 2.08, 15.18], [-3.89, 2.08, 15.18], [-2.45, 1.11, 15.63], [-2.45, 4.49, 15.77], [-3.89, 3.52, 16.22], [-1.0, 3.52, 16.22], [-3.32, 1.95, 16.88], [-1.58, 1.95, 16.88], [-2.45, 3.48, 17.25], [0.0, 4.49, 17.66], [-4.03, 0.98, 18.03], [-0.87, 0.98, 18.03], [-3.45, 4.46, 18.69], [-1.44, 4.46, 18.69], [-4.9, 3.49, 19.14], [0.0, 1.83, 19.28], [-1.45, 0.86, 19.73], [-3.45, 0.87, 19.74], [-0.88, 4.34, 20.38], [-4.03, 4.34, 20.39], [-0.01, 0.82, 20.76], [-2.47, 1.87, 21.2], [-1.59, 3.39, 21.54], [-3.32, 3.4, 21.57], [-1.03, 1.83, 22.2], [-3.89, 1.84, 22.24], [-2.48, 0.89, 22.69], [-2.43, 4.28, 22.82], [-3.95, 3.34, 23.26], [-0.91, 3.31, 23.2], [-3.34, 1.85, 23.96], [-1.61, 1.81, 23.89], [-2.36, 3.39, 24.32], [-7.34, 2.43, 7.3], [-6.53, 3.79, 7.65], [-8.15, 3.79, 7.66], [-5.78, 2.33, 8.2], [-8.91, 2.33, 8.2], [-7.34, 1.38, 8.64], [-7.34, 4.8, 8.76], [-8.81, 3.83, 9.25], [-5.88, 3.83, 9.24], [-8.21, 2.27, 9.87], [-6.48, 2.27, 9.87], [-7.34, 3.78, 10.25], [-4.9, 4.81, 10.63], [-8.92, 1.28, 11.02], [-5.77, 1.28, 11.02], [-8.35, 4.74, 11.67], [-6.34, 4.74, 11.67], [-9.79, 3.77, 12.12], [-4.9, 2.11, 12.26], [-6.34, 1.14, 12.71], [-8.35, 1.14, 12.71], [-5.77, 4.61, 13.37], [-8.92, 4.61, 13.37], [-4.9, 1.1, 13.74], [-7.34, 2.11, 14.15], [-6.47, 3.64, 14.52], [-8.22, 3.64, 14.52], [-5.9, 2.08, 15.18], [-8.79, 2.08, 15.18], [-7.34, 1.11, 15.63], [-7.34, 4.49, 15.77], [-8.79, 3.52, 16.22], [-5.9, 3.52, 16.22], [-8.22, 1.95, 16.88], [-6.47, 1.95, 16.88], [-7.34, 3.48, 17.25], [-4.9, 4.49, 17.66], [-8.92, 0.98, 18.03], [-5.77, 0.98, 18.03], [-8.35, 4.46, 18.69], [-6.34, 4.46, 18.69], [-9.79, 3.49, 19.14], [-4.9, 1.83, 19.28], [-6.34, 0.85, 19.72], [-8.35, 0.85, 19.73], [-5.77, 4.33, 20.37], [-8.93, 4.33, 20.39], [-4.9, 0.82, 20.75], [-7.33, 1.81, 21.14], [-6.49, 3.32, 21.5], [-8.2, 3.33, 21.52], [-5.87, 1.76, 22.16], [-8.79, 1.77, 22.18], [-7.32, 0.83, 22.64], [-7.33, 4.24, 22.72], [-8.9, 3.28, 23.22], [-5.74, 3.26, 23.12], [-8.09, 1.85, 23.79], [-6.49, 1.76, 23.86], [-7.22, 3.32, 24.12], [-6.48, 4.03, 43.12], [-1.59, 1.32, 43.13], [-3.67, 3.58, 42.83], [-8.57, 1.77, 42.83], [-7.64, 0.18, 42.1], [-2.75, 0.14, 42.09], [-5.29, 2.94, 41.91], [-0.39, 2.4, 41.91], [-9.35, 4.36, 41.54], [-4.45, 0.99, 41.53], [-6.7, 4.0, 40.61], [-1.8, 1.35, 40.61], [-6.66, 1.5, 40.74], [-1.77, 3.85, 40.74], [-9.24, 1.89, 40.12], [-4.35, 3.46, 40.12], [-5.36, 0.23, 39.62], [-0.47, 0.08, 39.62], [-7.59, 2.72, 39.22], [-2.69, 2.63, 39.22], [-3.64, 0.8, 38.74], [-8.53, 4.55, 38.74], [-6.25, 1.46, 38.18], [-1.35, 3.89, 38.17], [-6.2, 3.98, 38.01], [-1.31, 1.36, 38.0], [-3.62, 3.26, 37.42], [-8.51, 2.09, 37.42], [-7.6, 0.19, 36.96], [-2.7, 0.12, 36.96], [-5.35, 2.64, 36.58], [-0.46, 2.71, 36.58], [-9.33, 4.6, 36.12], [-4.44, 0.73, 36.13], [-6.72, 3.92, 35.53], [-1.82, 1.42, 35.52], [-6.72, 1.4, 35.39], [-1.82, 3.94, 35.39], [-9.33, 2.08, 34.79], [-4.44, 3.25, 34.79], [-5.35, 0.12, 34.33], [-0.46, 0.19, 34.33], [-7.6, 2.71, 33.96], [-2.7, 2.63, 33.95], [-3.62, 0.74, 33.5], [-8.51, 4.61, 33.5], [-6.23, 1.43, 32.9], [-1.34, 3.92, 32.9], [-6.23, 3.95, 32.76], [-1.34, 1.4, 32.76], [-3.62, 3.26, 32.16], [-8.51, 2.09, 32.16], [-7.6, 0.19, 31.7], [-2.7, 0.12, 31.7], [-5.35, 2.64, 31.33], [-0.46, 2.71, 31.33], [-9.33, 4.6, 30.87], [-4.44, 0.73, 30.87], [-6.72, 3.9, 30.3], [-1.86, 1.44, 30.26], [-6.7, 1.38, 30.08], [-1.83, 3.95, 30.11], [-9.34, 2.08, 29.56], [-4.42, 3.26, 29.55], [-5.29, 0.11, 29.05], [-0.49, 0.21, 29.09], [-7.58, 2.7, 28.73], [-2.71, 2.65, 28.64], [-3.65, 0.82, 28.08], [-8.52, 4.59, 28.35], [-6.16, 1.42, 27.52], [-1.33, 3.91, 27.61], [-6.24, 3.93, 27.64], [-1.34, 1.42, 27.51], [-3.72, 3.46, 26.91], [-8.52, 2.04, 26.95], [-7.71, 0.14, 26.57], [-2.54, 0.1, 26.3], [-5.32, 2.61, 26.1], [-0.4, 2.76, 26.06], [-9.28, 4.46, 25.74], [-3.9, 1.23, 25.19], [-6.78, 3.84, 25.35], [-1.11, 1.13, 25.03]], "largest_force_eV_per_A": 0.07}, "notes_on_the_results": {"warnings": ["HfO₂'s bare levels, and so the dipole, are those of its partly filled plane, and may be far from a real surface's. So may the line-up, where the crystals hardly bond."]}, "run_times": ["structure search with the learned potential PET-MAD and D3 (204 atoms): 835 s on 16 vCPUs (AMD EPYC).", "r²SCAN+rVV10 potentials and edges of a bulk crystal in our DFT code, 2 runs (12 to 24 atoms): 4 to 12 s each on 16 vCPUs (AMD EPYC, Intel Xeon).", "HSE06 band edges of a bulk crystal in our DFT code (12 atoms): 7 s on 16 vCPUs (Intel Xeon).", "HSE06 band edges of a bulk crystal in our DFT code (24 atoms): 25 s on 60 vCPUs (AMD EPYC).", "r²SCAN+rVV10 relaxation of a slab in our DFT code, 3 runs (84 to 204 atoms): 123 to 531 s each on 16 vCPUs (AMD EPYC, Intel Xeon).", "r²SCAN+rVV10 single point of a slab in our DFT code, 3 runs (84 to 204 atoms): 72 to 166 s each on 16 vCPUs (Intel Xeon)."]}